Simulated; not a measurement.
{"title": "Ordered monolayers of R–SH (R = undecyl) on bare Mo(110)", "method": "Plane-wave PAW DFT in VASP 6.6.1, at 0 K with no vibrations. rev-vdW-DF2 relaxed the structures, and r²SCAN+rVV10, optB88-vdW and BEEF-vdW are single points on those. The three vdW-DFs use VASP's recommended PAW datasets at 500 eV, and r²SCAN+rVV10 harder ones at 600 eV. The single points have real-space projectors, a dipole correction and on a metal a finer mesh of k-points than the relaxations. Smearing is Gaussian, of 0.15 eV on a metal and otherwise 0.03, and energies are extrapolated to none. At each density, rigid molecules with extended chains were packed from random starts, the learned potential PET-MAD-S with D3 relaxed and varied the best of those, and DFT relaxed the lowest few. The free molecule is the lowest of up to four conformers, with its chain extended.", "known_errors": "This kind of calculation missed our marks against measured monolayers, each of which was compared at its measured density, or else at the one with the lowest energy per molecule. For 33 layers the change of work function was off by 0.5 to 0.6 eV (69 to 87%, by the functional), mostly too negative, which is about as poor as guessing one value. Only 8 of those were measured from a clean face, and there rev-vdW-DF2 was off by 0.4 eV (56%). The tilts of 22 were off by 23° (109%), mostly too large. The thicknesses of 13 were off by 18%, and the densities of 18 by 19%, both mostly too small. The energies are unchecked. A second, harder search of 55 random layers found a packing over 0.1 eV lower for 3 of them, by up to 0.3 eV (16%). It moved their changes of work function, which depend strongly on the packing, by about 0.14 eV (12%) on average, and by up to 1.6 eV. Finer k-points moved 16 layers' energies by at most 0.02 eV (0.3% on average). The layer is a perfect crystal with at most three molecules in its cell, on a flat face. So small a cell can space the heads unevenly, which overstates a layer's crowding. A real layer has disordered chains, domains and pinholes, and may rebuild the face, as thiolates do on Cu, Ag and Au by binding adatoms. The search started from the stated form of the head, with acidic protons free to move, so another form may be lower. No barrier to forming the layer, or to its falling apart, was calculated. The energies leave out the entropy that a gas loses on binding, and any solvent, so they don't by themselves say which density forms. ", "face": {"name": "bare Mo(110)", "made": "The slab was cut from the bulk crystal, with 4 atomic layers. The lowest 2 are held at the bulk's places. It keeps the lattice constants of r²SCAN+rVV10, and was relaxed again in each layer's own cell."}, "molecule": {"formula": "C₁₁H₂₄S", "smiles": "SCCCCCCCCCCC", "R": "undecyl"}, "equation": "R–SH → RS* + ½ H₂", "notation": "* marks what is on the face, and a negative energy is downhill from the clean face and the gas. A tilt is from the face's normal, and the thickness runs from the clean face's highest atom to each molecule's highest, both other than H, and is averaged over the cell's molecules. The change of work function is that of the vacuum level over the face, against that under the slab.", "layers": [{"molecules_per_nm²": 4.77, "area_per_molecule_Å²": 21.0, "molecules_in_the_cell": 1, "k_points": "9×10", "energy_of_the_equation_per_molecule_eV": {"rev-vdW-DF2": -3.28, "r²SCAN+rVV10": -3.49, "optB88-vdW": -3.57, "BEEF-vdW": -2.82}, "energy_per_area_in_rev-vdW-DF2_eV_per_nm²": -15.6, "change_of_work_function_eV": {"rev-vdW-DF2": -2.14, "r²SCAN+rVV10": -2.21, "optB88-vdW": -2.09, "BEEF-vdW": -1.96}, "work_function_of_the_clean_slab_eV": {"rev-vdW-DF2": 4.83, "r²SCAN+rVV10": 4.76, "optB88-vdW": 4.85, "BEEF-vdW": 4.79}, "tilt_of_each_tail_degrees": [34], "thickness_Å": 14.2, "gauche_bonds_within_the_cell's_tails": 0, "each_molecule's_bonds_to_the_face_Å": ["S–Mo 2.40, S–Mo 2.41, S–Mo 2.66, S–Mo 2.87"], "packings_relaxed_with_the_potential": 56, "DFT's_other_packings_above_it_eV_per_molecule": [0.01, 0.03]}, {"molecules_per_nm²": 4.09, "area_per_molecule_Å²": 24.5, "molecules_in_the_cell": 2, "k_points": "4×9", "energy_of_the_equation_per_molecule_eV": {"rev-vdW-DF2": -3.33, "r²SCAN+rVV10": -3.52, "optB88-vdW": -3.61, "BEEF-vdW": -2.87}, "energy_per_area_in_rev-vdW-DF2_eV_per_nm²": -13.6, "change_of_work_function_eV": {"rev-vdW-DF2": -1.85, "r²SCAN+rVV10": -1.93, "optB88-vdW": -1.83, "BEEF-vdW": -1.7}, "work_function_of_the_clean_slab_eV": {"rev-vdW-DF2": 4.83, "r²SCAN+rVV10": 4.77, "optB88-vdW": 4.86, "BEEF-vdW": 4.8}, "tilt_of_each_tail_degrees": [44, 45], "thickness_Å": 12.7, "gauche_bonds_within_the_cell's_tails": 0, "each_molecule's_bonds_to_the_face_Å": ["S–Mo 2.39, S–Mo 2.41, S–Mo 2.63, S–Mo 2.81", "S–Mo 2.42, S–Mo 2.48, S–Mo 2.48"], "packings_relaxed_with_the_potential": 78, "DFT's_other_packings_above_it_eV_per_molecule": [0.05, 0.05]}, {"molecules_per_nm²": 3.58, "area_per_molecule_Å²": 28.0, "molecules_in_the_cell": 1, "k_points": "7×9", "energy_of_the_equation_per_molecule_eV": {"rev-vdW-DF2": -3.38, "r²SCAN+rVV10": -3.53, "optB88-vdW": -3.65, "BEEF-vdW": -2.95}, "energy_per_area_in_rev-vdW-DF2_eV_per_nm²": -12.1, "change_of_work_function_eV": {"rev-vdW-DF2": -1.52, "r²SCAN+rVV10": -1.59, "optB88-vdW": -1.49, "BEEF-vdW": -1.38}, "work_function_of_the_clean_slab_eV": {"rev-vdW-DF2": 4.82, "r²SCAN+rVV10": 4.76, "optB88-vdW": 4.85, "BEEF-vdW": 4.79}, "tilt_of_each_tail_degrees": [50], "thickness_Å": 11.7, "gauche_bonds_within_the_cell's_tails": 0, "each_molecule's_bonds_to_the_face_Å": ["S–Mo 2.45, S–Mo 2.47, S–Mo 2.48"], "packings_relaxed_with_the_potential": 70, "DFT's_other_packings_above_it_eV_per_molecule": [0.09, 0.1]}], "between_the_densities": {"molecules_per_nm²_with_the_lowest_energy_per_molecule": {"rev-vdW-DF2": 3.58, "r²SCAN+rVV10": 3.58, "optB88-vdW": 3.58, "BEEF-vdW": 3.58}, "one_density_is_within_0.05_eV_of_the_lowest_in_every_method": true, "energy_of_each_added_molecule_eV": {"from 3.58 to 4.09 per nm²": {"rev-vdW-DF2": -3.0, "r²SCAN+rVV10": -3.4, "optB88-vdW": -3.3, "BEEF-vdW": -2.3}, "from 4.09 to 4.77 per nm²": {"rev-vdW-DF2": -2.9, "r²SCAN+rVV10": -3.3, "optB88-vdW": -3.3, "BEEF-vdW": -2.6}}, "note": "An added molecule's energy is a small difference between two layers, which magnifies their errors several times."}, "structure_of_one_layer": {"molecules_per_nm²": 4.77, "cell_Å": [[0.908, 5.134, 0.0], [-3.63, 2.567, 0.0], [0.0, 0.0, 42.0]], "atoms_Å": ["Mo -2.72 3.85 1.00 held", "Mo -1.82 5.13 3.22 held", "Mo -1.80 1.31 5.44", "Mo -0.90 2.56 7.74", "Mo 0.00 3.85 1.00 held", "Mo 0.00 0.00 3.22 held", "Mo -2.72 3.85 5.46", "Mo -1.80 5.15 7.58", "Mo -1.82 1.28 1.00 held", "Mo -0.91 2.57 3.22 held", "Mo -0.01 3.82 5.44", "Mo -0.00 -0.02 7.58", "S -2.82 3.92 9.38", "C -3.10 4.01 11.23", "C -3.55 2.68 11.80", "C -3.90 2.79 13.28", "C -4.32 1.47 13.93", "C -4.68 1.61 15.41", "C -5.10 0.30 16.07", "C -5.48 0.46 17.54", "C -5.90 -0.85 18.20", "C -6.28 -0.71 19.68", "C -6.73 -2.03 20.31", "C -7.12 -1.89 21.78", "H -2.16 4.37 11.67", "H -3.87 4.80 11.36", "H -4.42 2.31 11.22", "H -2.75 1.92 11.64", "H -4.71 3.53 13.41", "H -3.03 3.20 13.84", "H -3.51 0.72 13.82", "H -5.19 1.05 13.38", "H -3.81 2.04 15.95", "H -5.49 2.36 15.51", "H -4.28 -0.44 15.98", "H -5.96 -0.13 15.52", "H -4.62 0.90 18.10", "H -6.30 1.20 17.64", "H -6.76 -1.28 17.65", "H -5.08 -1.59 18.11", "H -7.08 0.05 19.78", "H -5.42 -0.31 20.25", "H -7.59 -2.42 19.73", "H -5.93 -2.77 20.20", "H -7.44 -2.85 22.20", "H -6.27 -1.53 22.38", "H -7.95 -1.17 21.91"]}, "run_times": ["rev-vdW-DF2 relaxation of a molecule in VASP, with the learned potential PET-MAD-S choosing the steps, 2 runs (36 atoms): 299 to 651 s each on 32 vCPUs (AMD EPYC).", "single points of a molecule in VASP, in rev-vdW-DF2, optB88-vdW, BEEF-vdW (36 atoms): 422 s on 32 vCPUs (AMD EPYC).", "single points of a molecule in VASP, in r²SCAN+rVV10 (36 atoms): 440 s on 32 vCPUs (AMD EPYC).", "rev-vdW-DF2 relaxation of a molecule in VASP, with the learned potential PET-MAD-S choosing the steps (2 atoms): 160 s on 8 vCPUs (AMD EPYC).", "single points of a molecule in VASP, in rev-vdW-DF2, optB88-vdW, BEEF-vdW (2 atoms): 206 s on 8 vCPUs (AMD EPYC).", "single points of a molecule in VASP, in r²SCAN+rVV10 (2 atoms): 183 s on 8 vCPUs (AMD EPYC).", "search over packings with the learned potential PET-MAD-S and D3, 2 runs (47 to 51 atoms): 247 to 267 s each on 16 vCPUs (AMD EPYC).", "rev-vdW-DF2 relaxation in VASP, with the learned potential PET-MAD-S choosing the steps, 13 runs (12 to 47 atoms): 832 to 4,759 s each on 16 vCPUs (AMD EPYC, Intel Xeon).", "single points in VASP, in rev-vdW-DF2, optB88-vdW, BEEF-vdW, 7 runs (12 to 47 atoms): 2,271 to 5,576 s each on 16 vCPUs (AMD EPYC).", "single points in VASP, in r²SCAN+rVV10, 6 runs (12 to 98 atoms): 1,374 to 6,494 s each on 32 vCPUs (AMD EPYC, Intel Xeon).", "single points in VASP, in rev-vdW-DF2, with spin (47 atoms): 1,333 s on 16 vCPUs (AMD EPYC).", "search over packings with the learned potential PET-MAD-S and D3 (98 atoms): 499 s on 32 vCPUs (AMD EPYC).", "rev-vdW-DF2 relaxation in VASP, with the learned potential PET-MAD-S choosing the steps, 6 runs (51 to 98 atoms): 867 to 11,676 s each on 32 vCPUs (AMD EPYC, Intel Xeon).", "single points in VASP, in rev-vdW-DF2, optB88-vdW, BEEF-vdW, 5 runs (51 to 98 atoms): 1,581 to 9,036 s each on 32 vCPUs (AMD EPYC, Intel Xeon).", "single points in VASP, in rev-vdW-DF2, with spin, 2 runs (51 to 98 atoms): 724 to 1,018 s each on 32 vCPUs (AMD EPYC)."]}